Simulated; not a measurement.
{"subject": "Diffusion of Ti along the coincidence interface of Ir(111) with Si-terminated 3C-SiC(111)", "series": ["Solutes and the host's own atoms diffusing along the coincidence interface of Ir(111) with Si-terminated 3C-SiC(111), in which the moving element changes", "Diffusion of Ti along interfaces of Ir (fcc), in which the liner or cap changes"], "method": "Plane-wave PAW r²SCAN, at a cutoff of 570 eV, with no spin–orbit coupling, zero-point energy, tunnelling or entropy. The periodic cell has 144 sites and one defect, 9.4 Å from its images. Its size is fixed, as are the atoms at its second interface, 13.2 Å away through the Ir and 10.3 Å on the other side. The perfect crystal's cell has 108 sites, and meshes that are about as dense. A learned potential proposed the defect's forms and the hops between them, some of several atoms at once, from 4.5 Å into the Ir, where heights are negative, to 1.0 Å beyond the interface. The guest wasn't tried on the sites of the SiC or inside that, where it may lie lower. An optimiser of ours then relaxed on r²SCAN's forces the forms that might be lowest, and the forms and saddles of the lowest routes, aiming at 0.03 eV/Å, on 6 k-points and with a Gaussian smearing of 0.25 eV. Those runs had no spin. Hops in which atoms pass from site to site in a ring round the cell were left out. Each relaxed hop was traced from end to end, in steps that move no atom by more than about 1 Å, so a short one may have no points but its ends and its top. No frequencies were calculated. Each energy is a single point on 31 k-points, with a search for lower electronic states, extrapolated from a smearing of 0.15 eV. There the program solves a few k-points and interpolates to the rest, and the search's trials take a coarser mesh. The other methods are such single points on r²SCAN's deciding structures, on 31 k-points, scaled to their own volume of Ir: PBEsol (390 eV, lengths × 0.9959) and RPBE (390 eV, lengths × 1.011). Lengths, charges and moments are r²SCAN's. A route is a chain of hops that carries Ti on without end, at least partly along the named direction, and its migration barrier is its highest point over that defect's lowest form. A guest and its vacancy or extra atom travel together, within about half the cell's width, so routes on which they part are left out. Each activation energy counts from the lowest state in its own cell, so where the interface binds the mover it can have a higher one than the crystal and still carry more. An activation energy adds the cost of forming that defect from the lowest state of Ti in the same cell, with the host's atoms taken from or given to the perfect crystal.", "known_errors": "In random cases without a gap, a second search, twice as hard and on another potential, changed the easiest direction's value by 0.03 eV on average (2% of the mean value), and by over 0.1 eV in 4 of 32, and the other direction's by 0.02 eV on average (1% of the mean value), and by over 0.1 eV in 3 of 32. In tests, mostly of metals' grain boundaries, a new search in a cell of about twice the area changed the easiest direction's value by 0.15 eV on average (8% of the mean value), and by over 0.1 eV in 7 of 12, and the other direction's by 0.13 eV on average (6% of the mean value), and by over 0.1 eV in 3 of 11. One ordered boundary or interface at 0 K isn't a real one, which is more disordered and has many routes.", "lab_check": "This sort missed its lab check, of activation energies along wires' interfaces. Differences between liners or caps were off by 0.39 eV, or 128% of their measured size. Real liners and caps are often amorphous, and ours are crystals.", "clean_interface": {"method": "r²SCAN", "surface_cells_of_wire_and_partner": [4, 3], "angle_between_their_shortest_lattice_vectors_deg": 30.0, "wire_strain_percent": 0, "partner_principal_strains_percent": [1.9, 1.9], "wire_thickness_A": 13.2, "partner_thickness_A": 10.3, "wire_atoms_in_a_full_layer": 12, "wire_atoms_added_at_the_interface": 0, "wires_outer_layers": [{"atoms": 12, "spacing_from_the_partners_first_layer_A": 2.29}], "pairs_across_the_interface": {"Ir-C": {"shortest_A": 2.82}, "Ir-Si": {"shortest_A": 2.41, "within_3.02_A": {"pairs_per_nm2": 23.4, "mean_A": 2.69}}}, "work_of_separation_J_m2": 4.42, "work_of_parting_one_layer_within_the_wire_J_m2": 4.22, "found_by": "learned potentials' searches over translations and the number of the wire's atoms, with the lowest forms relaxed in r²SCAN. The orientation and termination were chosen, and the interface was kept sharp."}, "in_the_perfect_crystal": [{"defect": "Ti on a site", "searched": {"PET-MAD": {"starts": 5, "forms": 1}, "r²SCAN": {"forms": 1}}, "forms": [{"form": "A", "Ti": {"neighbours_A": {"Ir": [2.7, 2.7, 2.7, 2.7, 2.7, 2.71, 2.71, 2.71, 2.71, 2.71, 2.71, 2.71]}, "next_atom_beyond_those_A": 3.83, "Voronoi_volume_A3": 14.0, "from_the_nearest_Ir_site_A": 0.0, "Bader_charge_e": 1.62}, "over_the_lowest_form_eV": {"r²SCAN": 0.0}}], "lowest_form_over_the_lowest_state_of_Ti_here_eV": {"r²SCAN": 0.0, "PBEsol": 0.0, "RPBE": 0.0}}, {"defect": "Ti in place of Ir, with one Ir vacancy", "searched": {"PET-MAD": {"starts": 20, "forms": 6, "paths": 14}, "r²SCAN": {"forms": 5, "paths": 3, "further_tops_looked_at": 3}}, "forms": [{"form": "A", "Ti": {"neighbours_A": {"Ir": [2.68, 2.68, 2.68, 2.68, 2.71, 2.71, 2.71, 2.72, 2.73, 2.73, 2.73, 2.78]}, "next_atom_beyond_those_A": 3.8, "Voronoi_volume_A3": 14.1, "from_the_nearest_Ir_site_A": 0.05, "Bader_charge_e": 1.63}, "emptiest_Ir_site_before_it_was_emptied": {"neighbours_A": {"Ir": [2.72, 2.72, 2.72, 2.72, 2.72, 2.72, 2.72, 2.72, 2.72, 2.72, 2.72, 2.72]}, "next_atom_beyond_those_A": 3.84, "Voronoi_volume_A3": 14.2}, "nearest_atom_to_that_site_now_A": 2.68, "Ti_to_that_A": 5.38, "over_the_lowest_form_eV": {"r²SCAN": 0.0}}, {"form": "B", "Ti": {"neighbours_A": {"Ir": [2.7, 2.7, 2.7, 2.7, 2.71, 2.71, 2.71, 2.71, 2.71, 2.71, 2.71, 2.71]}, "next_atom_beyond_those_A": 3.83, "Voronoi_volume_A3": 14.0, "from_the_nearest_Ir_site_A": 0.0, "Bader_charge_e": 1.62}, "emptiest_Ir_site_before_it_was_emptied": {"neighbours_A": {"Ir": [2.72, 2.72, 2.72, 2.72, 2.72, 2.72, 2.72, 2.72, 2.72, 2.72, 2.72, 2.72]}, "next_atom_beyond_those_A": 3.84, "Voronoi_volume_A3": 14.2}, "nearest_atom_to_that_site_now_A": 2.66, "Ti_to_that_A": 7.19, "over_the_lowest_form_eV": {"r²SCAN": 0.06}}, {"form": "C", "Ti": {"neighbours_A": {"Ir": [2.7, 2.7, 2.7, 2.7, 2.7, 2.7, 2.7, 2.71, 2.71, 2.71, 2.73, 2.73]}, "next_atom_beyond_those_A": 3.83, "Voronoi_volume_A3": 14.0, "from_the_nearest_Ir_site_A": 0.0, "Bader_charge_e": 1.62}, "emptiest_Ir_site_before_it_was_emptied": {"neighbours_A": {"Ir": [2.72, 2.72, 2.72, 2.72, 2.72, 2.72, 2.72, 2.72, 2.72, 2.72, 2.72, 2.72]}, "next_atom_beyond_those_A": 3.84, "Voronoi_volume_A3": 14.2}, "nearest_atom_to_that_site_now_A": 2.67, "Ti_to_that_A": 4.71, "over_the_lowest_form_eV": {"r²SCAN": 0.2}}, {"form": "D", "Ti": {"neighbours_A": {"Ir": [2.66, 2.66, 2.66, 2.66, 2.69, 2.69, 2.75, 2.75, 2.75, 2.75, 2.79]}, "next_atom_beyond_those_A": 3.73, "Voronoi_volume_A3": 15.3, "from_the_nearest_Ir_site_A": 0.1, "Bader_charge_e": 1.62}, "emptiest_Ir_site_before_it_was_emptied": {"neighbours_A": {"Ir": [2.72, 2.72, 2.72, 2.72, 2.72, 2.72, 2.72, 2.72, 2.72, 2.72, 2.72, 2.72]}, "next_atom_beyond_those_A": 3.84, "Voronoi_volume_A3": 14.2}, "nearest_atom_to_that_site_now_A": 2.62, "Ti_to_that_A": 2.62, "over_the_lowest_form_eV": {"r²SCAN": 0.29}}], "lowest_form_over_the_lowest_state_of_Ti_here_eV": {"r²SCAN": 1.58, "PBEsol": 1.83, "RPBE": 1.5}, "main_hops": [{"hop": 1, "between_forms": ["D", "D"], "atoms_that_move_A": [["Ti", 2.52]], "Ti_at_the_top": {"neighbours_A": {"Ir": [2.44, 2.45, 2.45, 2.45]}, "next_atom_beyond_those_A": 2.96, "Voronoi_volume_A3": 17.6, "Bader_charge_e": 1.63}, "top_over_its_two_ends_eV": {"r²SCAN": [1.57, 1.57]}, "top_over_the_lowest_form_eV": {"r²SCAN": 1.87}}, {"hop": 2, "between_forms": ["A", "C"], "atoms_that_move_A": [["Ir", 2.66]], "Ir_at_the_top": {"neighbours_A": {"Ir": [2.47, 2.49, 2.49, 2.52, 2.88, 2.88, 2.92, 2.93]}, "next_atom_beyond_those_A": 3.58, "Voronoi_volume_A3": 17.7, "Bader_charge_e": 0.09}, "top_over_its_two_ends_eV": {"r²SCAN": [2.79, 2.6]}, "top_over_the_lowest_form_eV": {"r²SCAN": 2.79}}, {"hop": 3, "between_forms": ["C", "D"], "atoms_that_move_A": [["Ir", 2.66]], "Ir_at_the_top": {"neighbours_A": {"Ir": [2.48, 2.49, 2.49, 2.51, 2.85, 2.9, 2.93, 2.97]}, "next_atom_beyond_those_A": 3.52, "Voronoi_volume_A3": 17.7, "Bader_charge_e": 0.06}, "top_over_its_two_ends_eV": {"r²SCAN": [2.66, 2.56]}, "top_over_the_lowest_form_eV": {"r²SCAN": 2.86}}], "lowest_route_in_any_direction": {"hops_in_a_repeat": 7, "repeat_A": 2.72, "highest_hop": 3, "migration_barrier_eV": {"r²SCAN": 2.86, "PBEsol": 2.97, "RPBE": 2.66}}}, {"defect": "Ti as an interstitial, or on a site beside an interstitial Ir atom", "not_calculated": "The learned potential put this defect's forms, and any routes that it found, over 1 eV above another's."}], "at_the_interface": [{"defect": "Ti on a site", "searched": {"PET-MAD": {"starts": 20, "forms": 4}, "r²SCAN": {"forms": 2}}, "forms": [{"form": "A", "Ti": {"height_A": -0.96, "neighbours_A": {"C": [2.55], "Ir": [2.65, 2.65, 2.65, 2.79, 2.79, 2.79, 2.82, 2.82, 2.82], "Si": [2.85, 2.86, 2.86]}, "next_atom_beyond_those_A": 3.94, "Voronoi_volume_A3": 14.7, "from_the_nearest_Ir_site_A": 0.19, "Bader_charge_e": 1.63}, "over_the_lowest_form_eV": {"r²SCAN": 0.0}}], "lowest_form_over_the_lowest_state_of_Ti_here_eV": {"r²SCAN": 0.0, "PBEsol": 0.0, "RPBE": 0.0}}, {"defect": "Ti in place of Ir, with one Ir vacancy", "searched": {"PET-MAD": {"starts": 96, "forms": 64, "paths": 216}, "r²SCAN": {"forms": 17, "paths": 18, "further_tops_looked_at": 29}}, "forms": [{"form": "A", "Ti": {"height_A": -0.99, "neighbours_A": {"C": [2.58], "Ir": [2.65, 2.65, 2.65, 2.8, 2.8, 2.81, 2.85, 2.85, 2.85], "Si": [2.87, 2.87, 2.87]}, "next_atom_beyond_those_A": 3.92, "Voronoi_volume_A3": 15.0, "from_the_nearest_Ir_site_A": 0.16, "Bader_charge_e": 1.65}, "emptiest_Ir_site_before_it_was_emptied": {"height_A": -1.15, "neighbours_A": {"Ir": [2.67, 2.67, 2.67, 2.7, 2.7, 2.7, 2.77, 2.77, 2.77], "C": [2.82], "Si": [2.97, 2.97, 2.97]}, "next_atom_beyond_those_A": 3.84, "Voronoi_volume_A3": 14.8}, "nearest_atom_to_that_site_now_A": 2.59, "Ti_to_that_A": 5.44, "over_the_lowest_form_eV": {"r²SCAN": 0.0}}, {"form": "B", "Ti": {"height_A": -0.97, "neighbours_A": {"C": [2.56], "Ir": [2.66, 2.66, 2.66, 2.8, 2.81, 2.81, 2.81, 2.81, 2.81], "Si": [2.86, 2.87, 2.87]}, "next_atom_beyond_those_A": 3.93, "Voronoi_volume_A3": 14.8, "from_the_nearest_Ir_site_A": 0.18, "Bader_charge_e": 1.64}, "emptiest_Ir_site_before_it_was_emptied": {"height_A": -1.15, "neighbours_A": {"Ir": [2.67, 2.67, 2.67, 2.7, 2.7, 2.7, 2.77, 2.77, 2.77], "C": [2.82], "Si": [2.97, 2.97, 2.97]}, "next_atom_beyond_those_A": 3.84, "Voronoi_volume_A3": 14.8}, "nearest_atom_to_that_site_now_A": 2.64, "Ti_to_that_A": 5.44, "over_the_lowest_form_eV": {"r²SCAN": 0.02}}, {"form": "C", "Ti": {"height_A": -3.3, "neighbours_A": {"Ir": [2.64, 2.65, 2.65, 2.7, 2.7, 2.71, 2.71, 2.72, 2.76, 2.76, 2.79]}, "next_atom_beyond_those_A": 3.69, "Voronoi_volume_A3": 15.2, "from_the_nearest_Ir_site_A": 0.1, "Bader_charge_e": 1.62}, "emptiest_Ir_site_before_it_was_emptied": {"height_A": -3.35, "neighbours_A": {"Ir": [2.69, 2.7, 2.7, 2.7, 2.7, 2.71, 2.71, 2.72, 2.73, 2.73, 2.73, 2.74]}, "next_atom_beyond_those_A": 3.8, "Voronoi_volume_A3": 14.2}, "nearest_atom_to_that_site_now_A": 2.58, "Ti_to_that_A": 2.65, "over_the_lowest_form_eV": {"r²SCAN": 0.79}}, {"form": "D", "Ti": {"height_A": -3.31, "neighbours_A": {"Ir": [2.64, 2.65, 2.68, 2.69, 2.7, 2.71, 2.72, 2.72, 2.73, 2.74, 2.76]}, "next_atom_beyond_those_A": 3.71, "Voronoi_volume_A3": 15.1, "from_the_nearest_Ir_site_A": 0.07, "Bader_charge_e": 1.62}, "emptiest_Ir_site_before_it_was_emptied": {"height_A": -3.35, "neighbours_A": {"Ir": [2.69, 2.7, 2.7, 2.7, 2.7, 2.71, 2.71, 2.72, 2.73, 2.73, 2.73, 2.74]}, "next_atom_beyond_those_A": 3.8, "Voronoi_volume_A3": 14.2}, "nearest_atom_to_that_site_now_A": 2.63, "Ti_to_that_A": 2.68, "over_the_lowest_form_eV": {"r²SCAN": 0.85}}, {"form": "E", "Ti": {"height_A": -3.27, "neighbours_A": {"Ir": [2.6, 2.62, 2.67, 2.69, 2.7, 2.71, 2.73, 2.73, 2.73, 2.74, 2.76, 2.76]}, "next_atom_beyond_those_A": 3.76, "Voronoi_volume_A3": 14.0, "from_the_nearest_Ir_site_A": 0.09, "Bader_charge_e": 1.62}, "emptiest_Ir_site_before_it_was_emptied": {"height_A": -1.14, "neighbours_A": {"Si": [2.41], "Ir": [2.67, 2.69, 2.72, 2.72, 2.72, 2.72, 2.73, 2.74, 2.77]}, "next_atom_beyond_those_A": 3.35, "Voronoi_volume_A3": 14.8}, "nearest_atom_to_that_site_now_A": 2.32, "Ti_to_that_A": 3.85, "over_the_lowest_form_eV": {"r²SCAN": 1.13}}, {"form": "F", "Ti": {"height_A": -3.3, "neighbours_A": {"Ir": [2.63, 2.68, 2.69, 2.69, 2.7, 2.71, 2.72, 2.72, 2.72, 2.74, 2.74, 2.95]}, "next_atom_beyond_those_A": 3.74, "Voronoi_volume_A3": 14.3, "from_the_nearest_Ir_site_A": 0.08, "Bader_charge_e": 1.61}, "emptiest_Ir_site_before_it_was_emptied": {"height_A": -1.14, "neighbours_A": {"Si": [2.41], "Ir": [2.67, 2.69, 2.72, 2.72, 2.72, 2.72, 2.73, 2.74, 2.77]}, "next_atom_beyond_those_A": 3.35, "Voronoi_volume_A3": 14.8}, "nearest_atom_to_that_site_now_A": 2.39, "Ti_to_that_A": 4.58, "over_the_lowest_form_eV": {"r²SCAN": 1.16}}], "lowest_form_over_the_lowest_state_of_Ti_here_eV": {"r²SCAN": 1.06, "PBEsol": 1.33, "RPBE": 1.01}, "main_hops": [{"hop": 1, "between_forms": ["C", "D"], "atoms_that_move_A": [["Ti", 2.6]], "Ti_at_the_top": {"height_A": -3.19, "neighbours_A": {"Ir": [2.44, 2.44, 2.44, 2.55]}, "next_atom_beyond_those_A": 2.81, "Voronoi_volume_A3": 17.5, "Bader_charge_e": 1.63}, "top_over_its_two_ends_eV": {"r²SCAN": [1.53, 1.47]}, "top_over_the_lowest_form_eV": {"r²SCAN": 2.32}}, {"hop": 2, "between_forms": ["one that isn't listed", "one that isn't listed"], "atoms_that_move_A": [["Ir", 2.64]], "Ir_at_the_top": {"height_A": -2.18, "neighbours_A": {"Ir": [2.46, 2.49, 2.56, 2.56, 2.74, 2.77]}, "next_atom_beyond_those_A": 3.14, "Voronoi_volume_A3": 18.1, "Bader_charge_e": 0.04}, "top_over_the_lowest_form_eV": {"r²SCAN": 2.98}}, {"hop": 3, "between_forms": ["F", "E"], "atoms_that_move_A": [["Ir", 2.74]], "Ir_at_the_top": {"height_A": -0.75, "neighbours_A": {"Si": [2.27, 2.8], "Ir": [2.5, 2.52, 2.64], "C": [2.58]}, "next_atom_beyond_those_A": 3.08, "Voronoi_volume_A3": 17.8, "Bader_charge_e": -0.57}, "top_over_its_two_ends_eV": {"r²SCAN": [1.87, 1.9]}, "top_over_the_lowest_form_eV": {"r²SCAN": 3.03}}], "lowest_route_along_[-101]": {"hops_in_a_repeat": 23, "repeat_A": {"[-101]": 5.44, "[1-21]": 0.0}, "highest_hop": 3, "migration_barrier_eV": {"r²SCAN": 3.03, "PBEsol": 3.03, "RPBE": 2.81}}, "lowest_route_along_[1-21]": {"hops_in_a_repeat": 23, "repeat_A": {"[-101]": 2.72, "[1-21]": 4.71}, "highest_hop": 3, "migration_barrier_eV": {"r²SCAN": 3.03, "PBEsol": 3.03, "RPBE": 2.81}}}, {"defect": "Ti as an interstitial, or on a site beside an interstitial Ir atom", "not_calculated": "The learned potential put this defect's forms, and any routes that it found, over 1 eV above another's."}], "result": {"in the perfect crystal": {"carried_in_r²SCAN_by": "Ti in place of Ir, with one Ir vacancy", "activation_energy_eV": {"r²SCAN": 4.43, "PBEsol": 4.8, "RPBE": 4.16}}, "along [-101]": {"carried_in_r²SCAN_by": "Ti in place of Ir, with one Ir vacancy", "activation_energy_eV": {"r²SCAN": 4.09, "PBEsol": 4.36, "RPBE": 3.81}}, "along [1-21]": {"carried_in_r²SCAN_by": "Ti in place of Ir, with one Ir vacancy", "activation_energy_eV": {"r²SCAN": 4.09, "PBEsol": 4.36, "RPBE": 3.81}}, "segregation_energy_eV_negative_if_bound": {"r²SCAN": -0.19, "PBEsol": -0.24, "RPBE": -0.18}, "easiest_top_over_the_lowest_state_in_the_perfect_crystal_eV": {"r²SCAN": 3.9, "PBEsol": 4.12, "RPBE": 3.64}, "easiest_direction_less_the_perfect_crystal_eV": {"r²SCAN": -0.34, "PBEsol": -0.44, "RPBE": -0.34}, "agreement": "The methods agree on the sign. In r²SCAN, PBEsol and RPBE the activation energy is lower along the interface. They span 0.10 eV, or 23% of the largest.", "with_the_segregation_energy_counted": {"about": "That difference plus the segregation energy is the change in the activation energy of the flux of Ti, while it's dilute and in equilibrium with the perfect crystal. A strongly bound one soon fills its sites, and then gains less.", "easiest_direction_less_the_perfect_crystal_eV": {"r²SCAN": -0.53, "PBEsol": -0.68, "RPBE": -0.52}, "agreement": "The methods agree on the sign. In r²SCAN, PBEsol and RPBE that flux has a lower activation energy along the interface. They span 0.16 eV, or 24% of the largest."}, "log10_rates": {"about": "The common logarithm of (kT/h) exp(−E/kT), per second, with that activation energy as E. The prefactor is assumed, and entropies and correlation are left out, so it may be off by a few powers of ten.", "at_100_C": {"easiest direction": {"r²SCAN": -42.3, "PBEsol": -46.0, "RPBE": -38.6, "spread": 7.4}, "perfect crystal": {"r²SCAN": -46.9, "PBEsol": -51.9, "RPBE": -43.3, "spread": 8.6}}, "at_400_C": {"easiest direction": {"r²SCAN": -17.5, "PBEsol": -19.5, "RPBE": -15.4, "spread": 4.1}, "perfect crystal": {"r²SCAN": -20.0, "PBEsol": -22.8, "RPBE": -18.0, "spread": 4.8}}}}, "structures": {"of": "Ti in place of Ir, with one Ir vacancy, at the interface, relaxed in r²SCAN", "cell_A": [[8.1561, 4.7089, 0.0], [-8.1561, 4.7089, 0.0], [0.0, 0.0, 23.4848]], "interface_at_z_A": 11.74, "symbols": "Si Si Si C C C Si Si Si C C C Si Si Si C C C Ir Ir Ir Ir Ir Ir Ir Ir Ir Ir Ir Ir Si Si Si C C C Si Si Si C C C Si Si Si C C C Si Si Si C C C Si Si Si C C C Si Si Si C C C Si Si Si C C C Si Si Si C C C Si Si Si C C C Ir Ir Ir Ir Ir Ir Ir Ir Ir Ir Ir Ir Ir Ir Ir Ir Ir Ir Ir Ir Ir Ir Ir Ir Ir Ir Ir Ir Ir Ir Ir Ir Ir Ir Ir Ir Ir Ir Ir Ir Ir Ir Ir Ir Ir Ir Ir Ir Ir Ir Ir Ir Ir Ir Ir Ir Ir Ir Ti", "lowest_form_A": [[2.73, 1.57, 20.45], [-2.7, 4.69, 20.45], [-0.01, 3.13, 20.45], [-1.8, 3.13, 20.97], [0.91, 1.56, 21.09], [0.91, 4.7, 21.06], [0.01, 6.28, 20.45], [-5.42, 9.4, 20.45], [-2.72, 7.84, 20.45], [-4.52, 7.84, 20.97], [-1.8, 6.27, 21.09], [-1.8, 9.41, 21.06], [5.45, 6.28, 20.45], [0.02, 9.4, 20.45], [2.71, 7.84, 20.45], [0.91, 7.84, 20.97], [3.63, 6.27, 21.09], [3.63, 9.41, 21.06], [0.9, 3.14, 23.01], [2.29, 0.78, 23.01], [4.99, 0.76, 23.01], [-1.8, 3.13, 23.06], [-1.82, 7.85, 23.01], [-0.43, 5.49, 23.01], [2.27, 5.46, 23.01], [-4.52, 7.84, 23.06], [3.62, 7.85, 23.01], [5.01, 5.49, 23.01], [7.7, 5.46, 23.01], [0.91, 7.84, 23.06], [2.84, 1.56, 12.89], [2.7, 4.66, 12.86], [-0.04, 3.23, 12.89], [-1.81, 3.13, 13.59], [0.91, 1.56, 13.33], [0.92, 4.7, 13.6], [0.92, 4.7, 15.45], [-1.81, 3.13, 15.44], [0.91, 1.56, 15.36], [-0.89, 1.56, 16.03], [-0.9, 4.71, 16.04], [1.82, 3.12, 16.03], [1.82, 3.12, 17.93], [-0.89, 1.56, 17.93], [-0.9, 4.7, 17.93], [-2.72, 4.71, 18.55], [0.02, 3.13, 18.55], [2.72, 1.55, 18.55], [0.1, 6.27, 12.89], [-0.05, 9.31, 12.88], [-2.75, 7.91, 12.89], [-4.52, 7.84, 13.59], [-1.8, 6.27, 13.4], [-1.81, 9.41, 13.6], [-1.81, 9.41, 15.45], [-4.52, 7.84, 15.44], [-1.8, 6.27, 15.39], [-3.61, 6.27, 16.04], [-3.62, 9.41, 16.05], [-0.9, 7.83, 16.04], [-0.9, 7.83, 17.93], [-3.61, 6.27, 17.93], [-3.62, 9.41, 17.93], [-5.44, 9.41, 18.55], [-2.7, 7.84, 18.55], [0.0, 6.26, 18.55], [5.49, 6.27, 12.86], [5.4, 9.33, 12.89], [2.71, 7.88, 12.86], [0.92, 7.84, 13.59], [3.63, 6.27, 13.43], [3.63, 9.4, 13.6], [3.64, 9.4, 15.45], [0.92, 7.84, 15.44], [3.63, 6.27, 15.38], [1.83, 6.27, 16.05], [1.81, 9.42, 16.03], [4.54, 7.83, 16.05], [4.54, 7.83, 17.93], [1.83, 6.27, 17.93], [1.81, 9.41, 17.93], [0.0, 9.41, 18.55], [2.74, 7.84, 18.55], [5.44, 6.26, 18.55], [2.27, 2.33, 1.75], [0.91, 4.7, 1.69], [-1.81, 4.71, 1.75], [-0.43, 2.34, 1.75], [3.63, 1.56, 3.95], [2.27, 3.91, 3.94], [-0.45, 3.91, 3.95], [0.91, 1.56, 3.98], [4.99, 0.78, 6.17], [-1.82, 3.14, 6.18], [0.93, 3.13, 6.18], [2.27, 0.76, 6.18], [-1.79, 4.7, 8.41], [-0.43, 2.34, 8.42], [2.26, 2.33, 8.42], [0.93, 4.7, 8.4], [-0.4, 3.86, 10.59], [3.56, 1.55, 10.59], [2.33, 4.04, 10.58], [-0.45, 7.04, 1.75], [-1.81, 9.4, 1.69], [-4.53, 9.42, 1.75], [-3.15, 7.05, 1.75], [0.92, 6.27, 3.95], [-0.44, 8.62, 3.95], [-3.16, 8.63, 3.95], [-1.81, 6.27, 3.97], [2.27, 5.49, 6.17], [-4.51, 7.85, 6.18], [-1.79, 7.84, 6.17], [-0.45, 5.47, 6.17], [-4.51, 9.43, 8.4], [-3.17, 7.04, 8.41], [-0.45, 7.06, 8.41], [-1.81, 9.42, 8.4], [-3.14, 8.57, 10.59], [-1.8, 6.27, 10.65], [0.86, 6.27, 10.59], [-0.42, 8.69, 10.59], [4.98, 7.04, 1.75], [3.63, 9.4, 1.69], [0.91, 9.42, 1.75], [2.28, 7.05, 1.75], [6.36, 6.26, 3.94], [4.99, 8.62, 3.95], [2.28, 8.63, 3.94], [3.63, 6.27, 3.97], [7.7, 5.5, 6.18], [0.92, 7.82, 6.18], [3.64, 7.84, 6.17], [4.99, 5.48, 6.17], [0.91, 9.43, 8.42], [2.29, 7.04, 8.4], [4.97, 7.05, 8.4], [3.63, 9.4, 8.4], [2.35, 8.52, 10.58], [6.22, 6.25, 10.58], [5.03, 8.67, 10.59], [0.92, 1.56, 10.75]], "top_of_the_easiest_route_A": [[2.73, 1.57, 20.45], [-2.7, 4.69, 20.45], [-0.01, 3.13, 20.45], [-1.8, 3.13, 20.97], [0.91, 1.56, 21.09], [0.91, 4.7, 21.06], [0.01, 6.28, 20.45], [-5.42, 9.4, 20.45], [-2.72, 7.84, 20.45], [-4.52, 7.84, 20.97], [-1.8, 6.27, 21.09], [-1.8, 9.41, 21.06], [5.45, 6.28, 20.45], [0.02, 9.4, 20.45], [2.71, 7.84, 20.45], [0.91, 7.84, 20.97], [3.63, 6.27, 21.09], [3.63, 9.41, 21.06], [0.9, 3.14, 23.01], [2.29, 0.78, 23.01], [4.99, 0.76, 23.01], [-1.8, 3.13, 23.06], [-1.82, 7.85, 23.01], [-0.43, 5.49, 23.01], [2.27, 5.46, 23.01], [-4.52, 7.84, 23.06], [3.62, 7.85, 23.01], [5.01, 5.49, 23.01], [7.7, 5.46, 23.01], [0.91, 7.84, 23.06], [2.74, 1.57, 12.74], [2.67, 4.68, 12.84], [-0.06, 3.2, 12.9], [-1.83, 3.14, 13.59], [0.87, 1.57, 13.39], [0.92, 4.7, 13.59], [0.92, 4.7, 15.44], [-1.81, 3.13, 15.44], [0.92, 1.56, 15.37], [-0.88, 1.56, 16.03], [-0.89, 4.69, 16.06], [1.84, 3.12, 16.0], [1.83, 3.12, 17.92], [-0.89, 1.56, 17.93], [-0.9, 4.7, 17.94], [-2.72, 4.71, 18.54], [0.03, 3.13, 18.54], [2.73, 1.55, 18.54], [0.1, 6.27, 12.9], [-0.03, 9.34, 12.86], [-2.62, 7.84, 12.96], [-4.53, 7.84, 13.44], [-1.75, 6.25, 13.5], [-1.8, 9.41, 13.58], [-1.79, 9.41, 15.44], [-4.5, 7.83, 15.38], [-1.77, 6.26, 15.42], [-3.6, 6.28, 16.02], [-3.62, 9.41, 16.01], [-0.89, 7.84, 16.05], [-0.89, 7.84, 17.94], [-3.61, 6.27, 17.92], [-3.62, 9.41, 17.92], [-5.43, 9.41, 18.54], [-2.7, 7.84, 18.54], [0.01, 6.26, 18.55], [5.52, 6.27, 12.85], [5.43, 9.37, 12.86], [2.69, 7.92, 12.85], [0.93, 7.85, 13.59], [3.63, 6.28, 13.39], [3.62, 9.46, 13.5], [3.63, 9.43, 15.39], [0.92, 7.84, 15.44], [3.63, 6.28, 15.37], [1.83, 6.27, 16.04], [1.82, 9.42, 16.02], [4.53, 7.84, 16.02], [4.53, 7.84, 17.92], [1.83, 6.27, 17.93], [1.82, 9.42, 17.93], [0.01, 9.42, 18.55], [2.74, 7.84, 18.54], [5.44, 6.26, 18.53], [2.26, 2.33, 1.75], [0.91, 4.7, 1.68], [-1.81, 4.71, 1.76], [-0.44, 2.34, 1.75], [3.62, 1.56, 3.93], [2.27, 3.91, 3.95], [-0.44, 3.91, 3.96], [0.9, 1.55, 3.99], [4.99, 0.78, 6.22], [-1.81, 3.13, 6.21], [0.93, 3.13, 6.19], [2.27, 0.77, 6.2], [-0.44, 2.36, 8.39], [2.28, 2.32, 8.45], [0.86, 4.71, 8.36], [-0.41, 3.84, 10.61], [1.12, 1.51, 10.79], [4.43, 2.96, 10.99], [2.19, 3.99, 10.57], [-0.46, 7.04, 1.75], [-1.81, 9.41, 1.69], [-4.53, 9.42, 1.75], [-3.16, 7.05, 1.75], [0.92, 6.27, 3.94], [-0.45, 8.61, 3.96], [-3.17, 8.62, 3.95], [-1.81, 6.26, 3.98], [2.27, 5.48, 6.19], [-4.53, 7.83, 6.22], [-1.81, 7.83, 6.2], [-0.47, 5.48, 6.17], [-4.53, 9.39, 8.42], [-3.18, 7.08, 8.48], [-0.48, 7.05, 8.4], [-1.81, 9.41, 8.4], [-1.76, 6.15, 10.55], [0.83, 6.24, 10.61], [-0.46, 8.68, 10.6], [4.98, 7.05, 1.75], [3.63, 9.41, 1.68], [0.91, 9.42, 1.76], [2.28, 7.05, 1.76], [6.35, 6.25, 3.93], [4.99, 8.62, 3.96], [2.28, 8.63, 3.95], [3.63, 6.27, 3.99], [7.69, 5.48, 6.19], [0.91, 7.84, 6.22], [3.64, 7.84, 6.19], [4.99, 5.46, 6.18], [0.92, 9.45, 8.44], [2.27, 7.03, 8.4], [4.98, 7.03, 8.4], [3.63, 9.41, 8.4], [2.27, 8.53, 10.59], [3.65, 6.25, 10.6], [6.32, 6.3, 10.59], [5.01, 8.63, 10.59], [-1.85, 4.71, 8.43]]}, "run_times": ["search for forms and paths on the learned potential PET-MAD, 19 runs (107 to 144 atoms): 2 to 2,551 s each on 8 vCPUs (AMD EPYC, Intel Xeon).", "search for forms and paths on the learned potential PET-MAD, 2 runs (143 to 145 atoms): 1,366 to 8,677 s each on 16 vCPUs (AMD EPYC).", "force constants on the learned potential PET-MAD, from which DFT's optimiser starts, 11 runs (143 to 144 atoms): 49 to 181 s each on 8 vCPUs (AMD EPYC, Intel Xeon).", "r²SCAN relaxations of forms, paths and saddles in the DFT code, 16 runs (143 to 144 atoms): 30 to 188 s each on one H100.", "r²SCAN single point, with a search for lower electronic states, in the DFT code, 18 runs (107 to 144 atoms): 44 to 59 s each on one H100.", "PBEsol stresses of the perfect crystal, for its lattice, in the DFT code (1 atoms): 5 s on 16 vCPUs (AMD EPYC).", "PBEsol single point, with a search for lower electronic states, in the DFT code, 9 runs (107 to 144 atoms): 21 to 32 s each on one H100.", "RPBE stresses of the perfect crystal, for its lattice, in the DFT code (1 atoms): 5 s on 16 vCPUs (AMD EPYC).", "RPBE single point, with a search for lower electronic states, in the DFT code, 9 runs (107 to 144 atoms): 21 to 48 s each on one H100.", "r²SCAN single point, with a search for lower electronic states, in the DFT code, 2 runs (108 to 144 atoms): 42 to 49 s each on one H200.", "PBEsol single point, with a search for lower electronic states, in the DFT code, 2 runs (108 to 144 atoms): 110 to 323 s each on 16 vCPUs (AMD EPYC).", "RPBE single point, with a search for lower electronic states, in the DFT code, 2 runs (108 to 144 atoms): 113 to 300 s each on 16 vCPUs (AMD EPYC).", "r²SCAN relaxations of forms, paths and saddles in the DFT code, 10 runs (107 to 108 atoms): 241 to 1,097 s each on 8 vCPUs (AMD EPYC, AMD EPYC 9755)."]}